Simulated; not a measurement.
{"reaction": "Ru(C2H5)Cp(CO)2 + Br → Ru(CH3CH)Cp(CO)2 + HBr", "what": "Abstraction in the gas: Br takes H from C.", "abbreviations": {"Cp": "cyclopentadienyl, C5H5"}, "about": "One reaction of two uncharged molecules in the gas. The first is a precursor for atomic layer or chemical vapour deposition, a fragment of one or the product of its earlier exchanges, and the other a co-reactant, etchant, by-product or radical that it may meet. Such reactions run where doses overlap, and are only analogues of those on a surface. The reaction was listed by rule, so the same pair may react faster in another way, and its molecules may never have been made. Each is taken as a monomer, though some, such as BH3 and many of Al's, dimerise. Formulas show which atoms are joined, and no multiple bonds.", "method": {"program": "PySCF 2.15.1, in Gaussian basis sets with density fitting. Elements beyond Kr have scalar-relativistic core potentials, and lighter ones no relativity.", "search": "The learned potential OrbMol-v2 searched each molecule's shapes, conformers and spins. It sought the path from random guesses with the bonds half made, and by drawing the free molecules together, and followed each saddle down on both sides. Isomers of one complex are taken to interconvert freely.", "structures": "The lowest few forms of each molecule and the lowest path's saddles were relaxed in ωB97X-D3(BJ), in def2-TZVP with def2-SVP on C and H. So were that path's intermediates, and the reactants' complex and the deepest one where the potential binds them by over 34 kJ/mol, in one whole spin. That functional also gave the harmonic vibrations (by finite differences), the dipoles, the Mayer bond orders and the Hirshfeld charges, whose free atoms are spherical, spin-restricted Hartree–Fock ones.", "energies": "Single points on those structures in def2-TZVPD, with no counterpoise correction. ωB97M-V is the main method, and each molecule has the spin that is lowest in it. Open shells are unrestricted, and so is a singlet saddle, pair's complex or molecule with a partly filled d shell, where ωB97X-D3(BJ) finds that lower. Those states were tested for stability only in that functional, from which the others start. The d⁰ molecules of Cr, Ru and Os were tested too, unless a doubt says otherwise, but are taken as open shells only where all four functionals prefer that by 8 kJ/mol or more, since exact exchange favours it. Other singlet molecules are restricted and untested. r²SCAN has no exact exchange, and usually puts barriers too low. Spin–orbit coupling is left out, but for the levels of free O, OH and halogen atoms, which are from separate first-order PBE0 runs in our DFT code.", "thermal_terms": "Ideal gases at 1 bar, of rigid rotors with unscaled harmonic vibrations, each in one conformer. The entropy of modes under about 100 cm⁻¹ is damped by Grimme's formula. All the methods share these terms.", "rates": "Transition-state theory from the free reactants over each saddle, with Eckart's tunnelling. That is in series with their meeting, as hard spheres 5 Å across, and with the products' parting, by detailed balance with such a meeting (or for a single product, with its falling apart at kT/h). They're forward rates, in the limit of high pressure, with any complex in a steady state. An error of 10 kJ/mol changes one eightfold at 300 °C. The shared entropies' error can be tenfold too, and isn't in the spread."}, "known_errors": ["Against measurements on small molecules, ωB97M-V missed three of our five marks. Its reaction enthalpies are off by 7 kJ/mol on average (8%) in 27 cases with no transition metal, which passed, and by 20 (24%) in 14 with one, which missed. Its 16 rates of abstraction are off threefold on average, which passed. Its 12 other rates are off twentyfold, and their changes between like cases by 106%, which missed. The worst are its only two of transition metals: Ti(NMe2)4 with NH3 is ten million times too slow, for no known reason, and Fe(CO)4 with H2, which changes spin, 20,000 times too fast. Its 20 activation energies are off by 7 kJ/mol (42%), which missed. In that order CCSD(T), which lacks that Ti case, is off by 6%, 16%, elevenfold, eightfold and 21%. Four more cases have no calculated rate. Nearly all the rates are of silanes and germanes, and none is of Mo, W, Ru, Rh or Ir, nor of an exchange between centres, a silylation, an addition to an oxo or a transfer of O.", "In 47 random cases with a rate, most of them small, a separate search from other random starts gave one over ten times higher in 1 (2%), by 300,000 times, and over ten times lower in 2.", "DFT refines only the potential's lowest saddle for a stage, unless that fails. "], "molecules": {"Ru(C2H5)Cp(CO)2": {"spin": "singlet", "reacting_bonds": ["C–H 1.10 Å, order 0.95"], "charges_e": ["Ru +0.33", "C -0.20"], "dipole_D": 2.94, "symmetry_number": 1}, "Br": {"spin": "doublet", "dipole_D": 0.0, "symmetry_number": 1}, "Ru(CH3CH)Cp(CO)2": {"spin": "doublet", "charges_e": ["Ru +0.33"], "dipole_D": 2.87, "symmetry_number": 1}, "HBr": {"spin": "singlet", "reacting_bonds": ["Br–H 1.42 Å, order 0.99"], "charges_e": ["Br -0.10"], "dipole_D": 0.95, "symmetry_number": 1}}, "reaction_enthalpy_at_298_K_kJ_mol": {"ωB97M-V": 45.8, "PW6B95-D3(BJ)": 37.7, "PBE0-D3(BJ)": 30.7, "r²SCAN-D4": 17.4, "range": "28.4 kJ/mol, 86% of their mean size", "signs": "agree"}, "of_which_zero_point_kJ_mol": -21.7, "reaction_entropy_at_298_K_J_mol_K": 37.5, "ωB97M-V_reaction_free_energy_at_1_bar_kJ_mol": {"100 °C": 32.0, "200 °C": 28.2, "300 °C": 24.4, "400 °C": 20.6}, "paths": [{"whole_spin": "doublet", "tries": 88, "path": "The lowest found. A lower one may exist.", "stages": [{"no_barrier": "On the potential the free products can fall together into the reactants' complex with no barrier. ωB97X-D3(BJ) single points at 19 places on that approach, from +5 to -73 kJ/mol over those molecules in their lowest spins, show none over 4 kJ/mol, though one between two of them wouldn't show, and that functional and basis tend to bind more than ωB97M-V does."}], "lowest_complexes_found": [{"what": "the reactants' complex", "enthalpy_over_the_free_reactants_at_298_K_kJ_mol": {"ωB97M-V": -63.3, "PW6B95-D3(BJ)": -74.1, "PBE0-D3(BJ)": -71.2, "r²SCAN-D4": -78.0, "range": "14.7 kJ/mol, 21% of their mean size", "signs": "agree"}, "entropy_at_298_K_J_mol_K": -125.2, "parting": ["C–H 1.10 Å, order 0.94"], "forming": ["Br–H 5.39 Å, order 0.00"], "other_bonds_between_the_two": ["Ru–Br 2.92 Å, order 0.55"], "charge_on_the_first_reactants_atoms_e": 0.34, "spin_on_them": 0.59}]}], "rates": {"no_saddle": "The methods enter only by the reaction's free energy, so their agreement says nothing of the rate's error.", "°C": [100, 200, 300, 400], "log10_rate_constant_cm3_per_molecule_and_s": {"ωB97M-V": [-14.0, -12.6, -11.7, -11.0], "PW6B95-D3(BJ)": [-12.9, -11.7, -11.0, -10.4], "PBE0-D3(BJ)": [-11.9, -11.0, -10.4, -10.0], "r²SCAN-D4": [-10.2, -9.8, -9.6, -9.5], "range": [3.8, 2.8, 2.1, 1.5]}, "ωB97M-V_log10_chance_per_collision": [-4.5, -3.1, -2.2, -1.6], "ωB97M-V_limited_at_300_°C_by": "the products' parting, so this is only a ceiling, and the need to line up can make the real rate far lower"}, "run_times": ["search over shapes, conformers and spins, with the learned potential OrbMol-v2, 3 runs (2 to 22 atoms): 14 to 219 s each on 4 vCPUs (AMD EPYC).", "ωB97X-D3(BJ) relaxations and vibrations, and single points in four functionals, in PySCF, 2 runs (21 to 22 atoms): 4,046 to 5,377 s each on 8 vCPUs (AMD EPYC).", "ωB97X-D3(BJ) relaxations and vibrations, and single points in four functionals, in PySCF, 2 runs (1 to 2 atoms): 7 to 10 s each on 4 vCPUs (AMD EPYC).", "search for a reaction's path, with the learned potential OrbMol-v2 (23 atoms): 943 s on 16 vCPUs (AMD EPYC).", "ωB97X-D3(BJ) single points along a path, and a saddle search from its top, in PySCF (23 atoms): 4,666 s on 16 vCPUs (AMD EPYC).", "ωB97X-D3(BJ) relaxation of a complex, its vibrations, and single points in four functionals, in PySCF (23 atoms): 5,581 s on 16 vCPUs (AMD EPYC)."]}